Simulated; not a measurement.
{"film": "amorphous Ga–Zn oxide (Ga:Zn = 1:5)", "defect": "one F in place of an O", "series": "F atoms in place of O in amorphous Ga–Zn oxide (Ga:Zn = 1:5), from site to site", "method": "Plane-wave PAW DFT in our DFT code, at the one k-point (¼, ¼, ¼) and at the film's own fixed lattice. r²SCAN found the structures, with the middle of a smooth cutoff at 330 eV in the searches and then at 540 eV. HSE06, DD-PBE0 and HISS are single points at those structures, at 510 eV. DD-PBE0 has 1/ε∞ = 0.288 of exact exchange, by the film's calculated ε∞, and HISS is a double range-separated hybrid. An even number of electrons was relaxed without spin, and then tested for a lower magnetic state in r²SCAN, but not in the hybrids. \"HSE06, relaxed\" is no single point, but has each structure converged again in HSE06. At each charge DFT relaxed starting structures about the site. Where a first round of those gave a form of the wanted sort, with an even number of electrons, a learned potential proposed more. The lowest form of that sort was taken, which needn't be the lowest in the cell. Where hops were searched, it then settled, step by step, into any lower minimum that it reaches with its charge kept, either over less than 0.2 eV or, if that minimum is no hop away, by a way no higher than its lowest hop. The film wasn't annealed about it. At +1 it's the ion F⁻ at the chosen O's site, or within 2.5 Å of it. At −1, r²SCAN searched for a form that traps two further electrons on metals, of which one lies within 4.2 Å of that site or of the ion. Where there is none, or the level (+1/−1) lies over the conduction edge, it's a shallow donor as far as this search shows, and any such trap is at most metastable. Its starts had the ion at or beside its site, so that form and level are for an ion that has had no time to diffuse away. Parting into a neutral vacancy and a distant ion is often lower, and is estimated apart, where both were calculated. That adds the vacancy's formation energy to that of the added ion that is its cell's lowest in r²SCAN, with no interaction or barrier. Charge 0 wasn't searched, since all three traps of one electron that we tested gave it to the band in a larger cell. A hop moves the defect by over 1.5 Å, or changes which anions are bonded to each other. It keeps its charge all the way, and in r²SCAN has a barrier back of at least 0.15 eV. Ways on which the charge leaves for a band weren't aimed at, and don't count. A move of under 2.5 Å counts only if the ion both loses a metal and gains one. Changing places with an O was hardly searched. A hop may only cross the void that it's in, and leaving that can take several times as much, so the lowest doesn't show how mobile it is. Its hops were aimed at places between the film's atoms. Most leave its own site vacant, though an O may move in. Those by way of a second vacancy, which may be far lower, weren't searched. A hop's barrier is r²SCAN's highest saddle over the start, with no zero-point energy or correction for images. Where it has several, those within 0.1 eV of that one were tested too, and some lower ones, as where its prefactor is large. Its rate adds the waiting time over any of them that lengthens the wait by a quarter or more in some method. An untested one may still be the slowest. A rate is along that one way, and counts no time in any minimum but the start. A hop's end may fall further. A single hop may be undone, so these aren't the activation energies of diffusion. Climbing-image nudged elastic bands (NEBs) ran towards the likeliest neighbouring minima. A saddle was sought at each hump, and any that converged was relaxed down both sides, until saddles, or NEBs with no hump, joined the two ends, or a few rounds had run. The lowest hops found are given, with each sort of end in turn. Rates are from harmonic transition-state theory with quantum modes and no thermal expansion, times Skodje and Truhlar's tunnelling factor for a parabolic barrier. A prefactor is one saddle's rate divided by exp(−barrier/kT), so it includes the zero-point energy, which the barrier leaves out. Every method's rate has r²SCAN's prefactor, in which any other mode within 15 cm⁻¹ of zero counts as 15. The modes are the whole cell's, at the lower cutoff. Structures and charges are r²SCAN's. A way that was still unjoined after a few rounds of NEBs was dropped, unless those put it under every joined hop, in which case more were run. In, Ga and Zn count as bonded to O, F or N within 2.65, 2.35 and 2.5 Å, and to Cl within 0.35 more. Two anions are bonded within 2.1 Å, or 2.3 with Cl. A metal's count of O leaves out an added O₂. Its bond to O is broken or made if it passes that length by 0.15 Å on both sides.", "film's_making": "The film is modelled by 7 cubic, periodic and stoichiometric cells of 150 atoms, with no surface and no hydrogen of their own. A learned potential cooled each from a melt, at 30 K/ps from 1,900 to 700 K, at no pressure. Most compositions were cooled more slowly, but those like this one then tend to crystallise. 1 more of this film's cells was dropped for beginning to crystallise. r²SCAN relaxed the cells to zero pressure, though a cube keeps a shear stress of about 1 GPa, and aged them: it put a vacancy (neutral, and +2) or a proton at each O, or a hydride beside each metal atom, relaxed, undid that and relaxed again, and kept any form that was over 0.04 eV lower with no O–O or metal–metal bond. A wider search can still find lower ones. A sputtered or ALD film isn't made so, and its structure may differ.", "known_errors": "At 14 sites of seven such defects in two compositions, r²SCAN's search was repeated with about twice the starts and paths. Two, of F and Cl in an O's place, found lower starts and hadn't ended. Of the others' 14 lowest barriers, eight stayed within 0.05 eV, and six fell, by 3 to 23%, so a lower hop is often missed. Converged again in cells four times as large, in r²SCAN at the lower cutoff, 13 barriers moved by 0.06 eV (root mean square; 4% of their mean), and one of them by about 20%. Another, which moves 26 atoms, didn't converge there. At the same structures, 94 r²SCAN barriers, none of them O₂'s, differed in VASP by 0.05 eV (root mean square; 4% of their mean), and the oxide ion's by 9%. Against the RPA at the same structures, 131 barriers of F, Cl, N₂ and the oxide ion differed by 8% in r²SCAN, 4% in HSE06, 5% in DD-PBE0 and 14% in HISS (root mean squares, over their mean of 1.3 eV). These defects' prefactors weren't tested, and nor was the harmonic approximation.", "lab_check": "We know of no measured barrier or rate that is surely this defect's, so these values are unchecked.", "cell": {"atoms": "Ga12 Zn60 O78", "side_Å": 12.24, "film's_density_g/cm³": 5.27}, "site": "cell 6, site 91 (GaZn2), an O that was chosen at random, apart from its cell's others", "charges": [{"charge": "+1", "start": {"it_is": "a fluoride ion", "its_anions": [{"atom": "F", "its_metals_(and_how_many_O_each_has)": "Zn at 1.92 Å (3 O), Zn at 1.97 Å (3 O)", "Bader_charge_e": -0.79}]}, "search": "18 relaxations at neighbouring places, 20 NEBs and 17 saddles, some of which may be the same", "hops": [{"hop": "F moves to another place", "its_move_Å": 3.88, "its_metals": {"kept": "Zn", "lost": "Zn", "gained": "GaZn2"}, "from_its_site_at_the_start_and_the_end_Å": [0.7, 4.2], "an_O_ends_within_1_Å_of_where_it_was": false, "saddles_on_the_way": 2, "at_the_highest": "a rearrangement on the way", "film's_change": {"furthest_move": "F by 3.88 Å", "move_over_0.5_Å": "1 F, 6 Zn and 4 O", "bonds_broken": "6 Zn–O", "bonds_made": "7 Zn–O"}, "saddle": {"its_unstable_mode_moves_most": "Zn", "its_anions": [{"atom": "F", "its_metals_(and_how_many_O_each_has)": "Ga at 2.05 Å (4 O), Zn at 2.10 Å (3 O), Zn at 2.14 Å (3 O)", "Bader_charge_e": -0.81}], "moving_O's_metals": "Ga at 1.89 Å (4 O), Zn at 1.95 Å (4 O), Zn at 2.06 Å (5 O)", "atoms_within_3.5_Å_of_the_moving_O_xyz": "O 0.00 0.00 0.00; Ga 0.16 -0.09 -1.89; Zn -0.66 -0.48 1.77; Zn -0.90 1.84 0.13; O -1.23 1.21 -2.08; F 1.67 -1.44 -1.57; Zn 2.80 -0.72 0.05; O -0.20 -2.41 1.76; O 0.60 2.91 -0.71; O -1.01 2.06 2.18; O 1.43 1.04 -2.64; Zn -2.78 -1.58 -0.16; O -2.85 -0.70 1.59; Zn 2.33 2.14 -1.18", "imaginary_wavenumber_cm⁻¹": 95}, "end": {"it_is": "a fluoride ion", "its_anions": [{"atom": "F", "its_metals_(and_how_many_O_each_has)": "Ga at 2.04 Å (4 O), Zn at 2.14 Å (3 O), Zn at 2.17 Å (3 O), Zn at 2.35 Å (4 O)", "Bader_charge_e": -0.81}]}, "end_over_the_start_eV": {"r²SCAN": 1.16, "HSE06": 1.27, "DD-PBE0": 1.28, "HISS": 1.35, "HSE06, relaxed": 1.26}, "barrier_eV": {"r²SCAN": 1.53, "HSE06": 1.67, "DD-PBE0": 1.69, "HISS": 1.79, "HSE06, relaxed": 1.66}, "barrier's_range_across_methods": {"eV": 0.26, "percent_of_their_mean": 15}, "zero-point_change_eV": -0.02, "rates": {"100 °C": {"prefactor_THz": 16.0, "log10_of_the_rate_per_second": {"r²SCAN": -7.5, "HSE06": -9.3, "DD-PBE0": -9.6, "HISS": -10.9, "HSE06, relaxed": -9.3}, "range_in_decades": 3.5}, "250 °C": {"prefactor_THz": 15.0, "log10_of_the_rate_per_second": {"r²SCAN": -1.6, "HSE06": -2.9, "DD-PBE0": -3.1, "HISS": -4.0, "HSE06, relaxed": -2.8}, "range_in_decades": 2.5}, "400 °C": {"prefactor_THz": 15.0, "log10_of_the_rate_per_second": {"r²SCAN": 1.7, "HSE06": 0.7, "DD-PBE0": 0.5, "HISS": -0.2, "HSE06, relaxed": 0.7}, "range_in_decades": 1.9}}}], "barriers_of_the_other_hops_that_were_found,_in_r²SCAN_at_the_lower_cutoff_eV": [2.31, 3.01, 3.29]}], "note_on_the_runs": "A run of rough relaxations has up to four, with the time of all and the steps of the longest.", "run_times": ["rough r²SCAN relaxations of a search, in our DFT code, 5 runs (150 atoms): 233 to 706 s each on 4 vCPUs (AMD EPYC).", "rough r²SCAN bands, with their saddles and descents, in our DFT code, 20 runs (150 atoms): 257 to 7,327 s each on 4 vCPUs (AMD EPYC, AMD EPYC 9755, Intel Xeon).", "r²SCAN saddle search and single point, in our DFT code (150 atoms): 494 s on 8 vCPUs (Intel Xeon).", "single points in HSE06, DD-PBE0, HISS, with the search for lower states, in our DFT code, 2 runs (150 atoms): 37 to 54 s each on one H100.", "HSE06 saddle search and single point, in our DFT code (150 atoms): 25 s on one H100.", "r²SCAN relaxation and single point, in our DFT code (150 atoms): 156 s on 8 vCPUs (Intel Xeon).", "HSE06 relaxation and single point, in our DFT code (150 atoms): 19 s on one H100.", "the whole cell's rough r²SCAN force constants, by finite differences, in our DFT code, 2 runs (150 atoms): 154 to 176 s each on one H100."]}